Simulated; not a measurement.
{"formula": "Sr3TlBi2", "space_group": "Immm", "property": "orbital make-up of the electronic states", "method": {"name": "r²SCAN+rVV10, with Löwdin's projections of the states", "program": "our DFT code", "known_error": "In our tests on 61 crystals, our DFT code and VASP agreed within 0.05 eV on a centre and 1 point on a share nine times in ten, but another choice of orbitals often changes a share by 10 to 60% of itself, and typically moves a centre by 0.1 eV, or by 0.3 for an early metal's d and 0.7 for a metal's p."}, "notes": ["Our DFT code projects the states on free atoms' orbitals, made orthogonal by Löwdin's method, and our own script averages over energy, so counts and shares are approximate.", "A shell's centre is the mean energy of the middle 80% of its filled states, over all its element's atoms, and its marks are the means around their 10% and 90% points. Its count includes its share of the bonds, so a formally empty shell has one too.", "Energies are from the Fermi level, and states are counted down to −17 eV. A shell may have gaps between its marks, so its centre is a mean and needn't be a level. Weight in a distant band can pull a mark far out, and the centre too.", "Densities of states are of both spins, and are converged to about 5%, except beside narrow peaks and in dips. Those at the Fermi level are averaged over about 0.1 eV, so beside a steep edge they take in its tail.", "The rest of the states lies in shells that aren't named, such as most elements' outer s, or in no orbital, as between the atoms. Most metals' empty p shells aren't projected on, so their neighbours' counts and shares take in part of that weight.", "The empty d shell of Sr is projected on for the shares, and not for the counts.", "The d shell of Sr is wide enough to take in part of the neighbours' states, so its weight at the Fermi level can be too high.", "These states are calculated without spin–orbit coupling, which would split Bi 6p and Tl 6p."], "values": {"filled_shells": {"Tl 6s": {"electrons_per_atom": 1.8, "centre_eV": -6.13, "lower_mark_eV": -6.5, "upper_mark_eV": -2.4}, "Tl 6p": {"electrons_per_atom": 2.1, "centre_eV": -1.53, "lower_mark_eV": null, "upper_mark_eV": -0.4}, "Bi 6s": {"electrons_per_atom": 1.8, "centre_eV": -10.01, "lower_mark_eV": -10.3, "upper_mark_eV": -9.1}, "Bi 6p": {"electrons_per_atom": 4.6, "centre_eV": -1.34, "lower_mark_eV": -2.5, "upper_mark_eV": -0.5}}, "states_at_the_fermi_level_per_eV_per_atom": 0.13, "mean_states_per_eV_per_atom_in_ranges_from_the_fermi_level": {"−1.5 to 0 eV": 0.8, "−0.3 to 0 eV": null, "0 to 0.3 eV": 0.11, "0 to 1.5 eV": 0.24}, "shares_at_the_fermi_level_percent": {"Tl 6p": 40, "Sr 4d": 28, "Bi 6p": 19, "Tl 6s": 5, "Bi 6s": 1, "the rest": 6}, "states_at_the_fermi_level_per_eV_per_atom_of_its_element": {"Sr 4d": 0.074, "Tl 6s": 0.039, "Tl 6p": 0.32, "Bi 6s": 0.003, "Bi 6p": 0.076}}, "structure": {"cell": {"a": 4.664, "b": 5.082, "c": 18.181}, "sites": [["Sr", "2a", 0, 0, 0], ["Sr", "4j", 0.5, 0, 0.3265], ["Tl", "2c", 0.5, 0.5, 0], ["Bi", "4j", 0.5, 0, 0.1394]], "relaxed_in": "r²SCAN+rVV10", "starting_structure": "a guess, made by putting other elements into another crystal's structure, and relaxing or resizing it with learned potentials"}, "ground_state": {"method": "r²SCAN+rVV10", "program": "our DFT code", "energy_above_hull_meV_per_atom": 2, "magnetic_order": "none"}, "notes_on_the_results": {"notes": ["Part of Tl 6p lies far down, among the s bands, which pull its lower mark down to −5.2 eV, so that isn't given as a value.", "No value is given for the mean density of states from −0.3 to 0 eV, since the k-mesh may be too coarse for it.", "Within 1.5 eV of the Fermi level the density of states, per eV and atom and averaged over about 0.1 eV, is highest (1.40) at −0.80 eV. It stays above half of that from −1.13 to −0.33 eV. Within 1.5 eV of the Fermi level it is lowest (0.11) at +0.35 eV.", "The remaining notes are on the crystal's structure and ground state.", "Spin–orbit coupling takes the ground state's density of states at the Fermi level from 0.13 to 0.22 per eV per atom. The coupling's change in the states at the Fermi level is only rough, above all near a band's edge, since its tetrahedra aren't corrected for the bands' curvature. The states vary steeply with energy near the Fermi level, so their average can be far from the density at that level itself."]}, "run_times": {"this_property": ["Our DFT code, r²SCAN+rVV10 single point with density of states, 2 runs (6 atoms, 8×8×8 k-mesh, 15×15×15 k-mesh for the density of states): 35 to 77 s each on 16 vCPUs (Intel Xeon).", "Of these, the runs added for the analysis of the shells (methods run: r²SCAN+rVV10) used 9.3 vCPU-minutes.", "Of these, the runs added for the analysis of the Fermi level (methods run: r²SCAN+rVV10) used 21 vCPU-minutes.", "A calculation may also rest on runs that weren't added for it."]}}